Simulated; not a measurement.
{"material": "P6₃/mmc GaSe(0001) on P6₃mc ZnS(0001)A [4H polytype]", "family": "junctions of semiconductors and insulators", "design": {"substrate": "ZnS P6_3mc", "film": "GaSe P6_3/mmc", "fit": 1}, "method": "One abrupt interface between two stoichiometric slabs in vacuum, at 0 K, with the film strained to the substrate. Indices are on the axes of each space group's standard setting. Each crystal was relaxed beforehand in r²SCAN+rVV10 in VASP. The learned potential PET-MAD ranked its faces and endings, and with D3 chose the arrangement, and but for magnetic metals and some other magnets set the film's thinning and inner displacements and each slab's far face, which DFT holds as they are. r²SCAN+rVV10 in our DFT code (PAW, 480 eV, dipole correction) relaxed up to 6 Å on each side of the interface, and the same atoms of each slab alone, for up to three pairs of endings. The values are those of the pair with the highest work of separation less the cost of its two cuts, which is the potential's less what the bare slabs gain in DFT. Band edges are those of the unstrained bulk crystals in HSE06, plus any spin–orbit shift from r²SCAN in VASP, lined up by the atoms' potentials in each slab's middle, and followed to the interface along any field there.", "check_against_measurements": {"summary": "The valence offsets were compared with published measurements on 103 pairs, whatever face was measured, and the conduction offsets on 40, many of them derived from measured gaps. They were 0.91 and 0.93 eV off (root mean square). Half of the valence offsets were within 0.38 eV, but 19 missed by over 1 eV, and the worst by 3.9 eV. Sorted afterwards, those with a face that is said to be made neutral by a partly filled plane, or with a warning of a field, did no better than predicting no change, and those with a gap of over 6 eV were about 1.2 eV off. The work and the dipole are unchecked. About a fifth of the library was added after this comparison: most of its magnets, ordered alloys and semimetals, every crystal of over 24 atoms, and those with Pr, Nd or a noble gas.", "properties": {"valence offset": {"bar": "missed, with a mean error in a change of 0.92 eV, against a bar of 0.35 and 1.76 for predicting no change", "least_change_taken_as_resolved": "0.95 eV"}, "conduction offset": {"bar": "missed, with a mean error in a change of 0.70 eV, against a bar of 0.35 and 1.42 for predicting no change", "least_change_taken_as_resolved": "0.95 eV"}}}, "warnings": ["Nothing tests how far the two crystals would react in time, or whether this interface could be grown. Other faces, endings or oxygen contents can give very different values."], "caution": "Some of these results are doubtful; see the notes after them.", "substrate": {"formula": "ZnS", "space_group": "P6_3mc", "lattice_lengths_A": [3.796, 3.796, 12.425], "face": "(0001)A", "cells_in_the_ending": 4, "outer_planes_before_relaxing": "S, Zn₄ at 2.3 Å", "on_the_relaxed_bare_face": "each element's outermost atom lies at a depth of 0.0 Å for S and 1.4 Å for Zn", "hse06_gap_eV": 3.44, "r2scan_rvv10_gap_without_spin_orbit_coupling_eV": 2.73, "spin_orbit_coupling_included": true, "bare_ionisation_energy_eV": 6.9, "bare_electron_affinity_eV": 3.46}, "film": {"formula": "GaSe", "space_group": "P6_3/mmc", "lattice_lengths_A": [3.757, 3.757, 16.024], "face": "(0001)", "cells_in_the_ending": 1, "outer_planes_before_relaxing": "Se, Ga at 1.2 Å", "on_the_relaxed_bare_face": "each element's outermost atom lies at a depth of 0.0 Å for Se and 1.1 Å for Ga", "note": "The lattice lengths are the unstrained crystal's, and the bare levels the strained film's.", "hse06_gap_eV": 1.79, "r2scan_rvv10_gap_without_spin_orbit_coupling_eV": 1.41, "spin_orbit_coupling_included": true, "bare_ionisation_energy_eV": 5.46, "bare_electron_affinity_eV": 3.67}, "fit": "4 cells of GaSe(0001) on 4 of ZnS(0001)A, with [2-1-10] along [11-20], in 49.9 Å² and 112 atoms; the film is strained by +1.0% and +1.0% in the plane and −0.3% along its normal", "values": {"valence_offset_eV": 1.46, "conduction_offset_eV": -0.19, "work_of_separation_J_per_m2": 0.19, "shortest_distance_across_A": 3.34, "interface_dipole_eV": 0.02, "alignment": "straddling (type I), with the lower conduction edge in GaSe and the higher valence edge in GaSe"}, "standard_errors": {}, "definitions": {"valence_offset_eV": "The film's valence edge less the substrate's.", "conduction_offset_eV": "The film's conduction edge less the substrate's.", "work_of_separation_J_per_m2": "The energy to part the interface into two relaxed slabs, with the film still strained.", "shortest_distance_across_A": "The shortest distance between an atom of the substrate and one of the film.", "interface_dipole_eV": "How far joining raises the film's levels against the substrate's, from where a common vacuum level puts them."}, "search": ["the learned potential PET-MAD, with D3's dispersion, relaxed 32 placings of 2 pairs of endings, and has a work of separation of 0.19 J/m² for this one", "ZnS(0001)A is made neutral by a partly filled outer plane, and ends, before relaxing and in 4 cells of its face, in S, Zn₄ at 2.3 Å", "GaSe ends, before relaxing and in one cell of its face, in Se, Ga at 1.2 Å", "this ZnS is the 4H polytype, with four planes of anions to a repeat"], "other_endings": ["in the same DFT with ZnS ending in another arrangement of the same planes, which ranks 0.06 J/m² behind: valence offset +1.44 eV, conduction offset −0.20 eV, dipole −0.05 eV and work of separation 0.18 J/m², with a bare ionisation energy of 6.96 eV for ZnS and Se–S nearest across (its joined cell's furthest atom, of S, moved 2.30 Å; less sure, for a rearranged joined cell and a rearranged bare slab)"], "bonding": "shortest distance across 3.34 Å (Se–S, the film's atom first); contacts within 1.17 times their covalent radii and 0.7 Å of both atoms' shortest: none", "structure": {"cell_A": [[7.592, 0.0, 0.0], [-3.796, 6.575, 0.0], [0.0, 0.0, 60.48]], "symbols": "S S S Zn Zn Zn Zn S S S S Zn Zn Zn Zn S S S S Zn Zn Zn Zn S S S S Zn Zn Zn Zn S S S S Zn Zn Zn Zn S S S S Zn Zn Zn Zn S S S S Zn Zn Zn Zn S S S S Zn Zn Zn Zn S Se Ga Ga Se Se Ga Ga Se Se Ga Ga Se Se Ga Ga Se Se Ga Ga Se Se Ga Ga Se Se Ga Ga Se Se Ga Ga Se Se Ga Ga Se Se Ga Ga Se Se Ga Ga Se Se Ga Ga Se", "substrate_atoms": 64, "positions_from_the_learned_potential_A": [[1.86, 5.5, 6.52], [3.79, 2.16, 6.52], [-1.86, 5.51, 6.52], [3.79, 6.14, 7.45], [5.31, 3.52, 7.45], [3.8, 0.01, 7.4], [2.28, 3.52, 7.45], [-0.0, 0.02, 9.72], [-1.89, 3.28, 9.72], [3.8, 0.0, 9.74], [1.88, 3.28, 9.72], [5.68, 1.09, 10.5], [3.79, 4.39, 10.51], [1.91, 1.09, 10.5], [-0.0, 4.41, 10.5], [5.69, 1.1, 12.83], [3.8, 4.38, 12.83], [1.9, 1.1, 12.83], [0.0, 4.38, 12.83], [0.0, 0.0, 13.61], [-1.9, 3.29, 13.61], [0.0, 6.57, 13.61], [1.9, 3.29, 13.61], [0.0, 0.0, 15.94], [-1.9, 3.29, 15.94], [0.0, 6.57, 15.94], [1.9, 3.29, 15.94], [1.9, 5.48, 16.72], [3.8, 2.19, 16.72], [-1.9, 5.48, 16.72], [0.0, 2.19, 16.72], [1.9, 5.48, 19.05], [3.8, 2.19, 19.05], [-1.9, 5.48, 19.05], [0.0, 2.19, 19.05], [0.0, 0.0, 19.83], [-1.9, 3.29, 19.83], [0.0, 6.57, 19.83], [1.9, 3.29, 19.83], [0.0, 0.0, 22.15], [-1.9, 3.29, 22.15], [0.0, 6.57, 22.15], [1.9, 3.29, 22.15], [5.69, 1.1, 22.93], [3.8, 4.38, 22.93], [1.9, 1.1, 22.93], [0.0, 4.38, 22.93], [5.7, 1.16, 25.28], [3.86, 4.33, 25.28], [1.9, 1.08, 25.22], [-0.07, 4.33, 25.28], [3.79, 6.55, 25.91], [5.69, 3.27, 26.39], [0.02, 6.55, 25.91], [1.9, 3.29, 25.91], [3.81, 6.54, 28.22], [5.7, 3.25, 28.86], [0.02, 6.54, 28.22], [1.91, 3.25, 28.23], [1.91, 5.45, 28.44], [3.59, 2.03, 29.33], [-1.88, 5.69, 29.31], [0.22, 2.03, 29.32], [1.91, 1.05, 30.72], [5.72, 3.16, 53.96], [3.82, 2.06, 52.81], [3.82, 2.06, 50.37], [5.72, 3.15, 49.23], [3.82, 2.06, 45.96], [5.72, 3.15, 44.82], [5.72, 3.15, 42.38], [3.82, 2.06, 41.24], [5.72, 3.15, 37.98], [3.82, 2.06, 36.82], [3.82, 2.07, 34.38], [5.72, 3.16, 33.21], [1.92, 3.16, 53.96], [0.02, 2.06, 52.81], [0.02, 2.06, 50.37], [1.92, 3.15, 49.23], [0.02, 2.06, 45.96], [1.92, 3.15, 44.82], [1.92, 3.15, 42.38], [0.02, 2.06, 41.24], [1.92, 3.15, 37.98], [0.02, 2.06, 36.83], [0.02, 2.07, 34.37], [1.92, 3.2, 33.27], [3.82, 6.44, 53.96], [1.92, 5.35, 52.81], [1.92, 5.35, 50.37], [3.82, 6.44, 49.23], [1.92, 5.35, 45.96], [3.82, 6.44, 44.82], [3.82, 6.44, 42.38], [1.92, 5.35, 41.24], [3.82, 6.44, 37.98], [1.92, 5.35, 36.86], [1.92, 5.36, 34.44], [3.8, 6.44, 33.26], [0.02, 6.44, 53.96], [-1.88, 5.35, 52.81], [-1.87, 5.35, 50.37], [0.02, 6.44, 49.23], [-1.88, 5.35, 45.96], [0.02, 6.44, 44.82], [0.02, 6.44, 42.38], [-1.87, 5.35, 41.24], [0.02, 6.44, 37.98], [-1.88, 5.34, 36.83], [-1.87, 5.35, 34.38], [0.05, 6.44, 33.26]], "relaxed_positions_A": [[1.86, 5.5, 6.52], [3.79, 2.16, 6.52], [-1.86, 5.51, 6.52], [3.79, 6.14, 7.45], [5.31, 3.52, 7.45], [3.8, 0.01, 7.4], [2.28, 3.52, 7.45], [-0.0, 0.02, 9.72], [-1.89, 3.28, 9.72], [3.8, 0.0, 9.74], [1.88, 3.28, 9.72], [5.68, 1.09, 10.5], [3.79, 4.39, 10.51], [1.91, 1.09, 10.5], [-0.0, 4.41, 10.5], [5.69, 1.1, 12.83], [3.8, 4.38, 12.83], [1.9, 1.1, 12.83], [0.0, 4.38, 12.83], [0.0, 0.0, 13.61], [-1.9, 3.29, 13.61], [0.0, 6.57, 13.61], [1.9, 3.29, 13.61], [0.0, 0.0, 15.94], [-1.9, 3.29, 15.94], [0.0, 6.57, 15.94], [1.9, 3.29, 15.94], [1.9, 5.48, 16.72], [3.8, 2.19, 16.72], [-1.9, 5.48, 16.72], [0.0, 2.19, 16.72], [1.9, 5.48, 19.05], [3.8, 2.19, 19.05], [-1.9, 5.48, 19.05], [0.0, 2.19, 19.05], [0.0, 0.0, 19.83], [-1.9, 3.29, 19.83], [0.0, 6.57, 19.83], [1.9, 3.29, 19.83], [0.0, 0.0, 22.15], [-1.9, 3.29, 22.15], [0.0, 6.57, 22.15], [1.9, 3.29, 22.15], [5.69, 1.1, 22.93], [3.8, 4.38, 22.93], [1.9, 1.1, 22.93], [0.0, 4.38, 22.93], [5.7, 1.16, 25.27], [3.86, 4.33, 25.27], [1.9, 1.08, 25.22], [-0.06, 4.33, 25.27], [3.79, 6.55, 25.92], [5.7, 3.27, 26.39], [0.02, 6.55, 25.92], [1.9, 3.29, 25.92], [3.8, 6.54, 28.22], [5.7, 3.26, 28.85], [0.01, 6.54, 28.22], [1.91, 3.26, 28.23], [1.91, 5.45, 28.47], [3.59, 2.03, 29.33], [-1.89, 5.69, 29.32], [0.22, 2.03, 29.33], [1.91, 1.05, 30.73], [5.72, 3.17, 53.95], [3.82, 2.07, 52.81], [3.82, 2.07, 50.36], [5.72, 3.17, 49.22], [3.82, 2.07, 45.96], [5.72, 3.17, 44.81], [5.72, 3.17, 42.38], [3.82, 2.07, 41.23], [5.72, 3.17, 37.97], [3.82, 2.07, 36.82], [3.81, 2.07, 34.38], [5.72, 3.17, 33.23], [1.92, 3.17, 53.95], [0.02, 2.07, 52.81], [0.02, 2.07, 50.36], [1.92, 3.17, 49.22], [0.02, 2.07, 45.96], [1.92, 3.17, 44.81], [1.92, 3.17, 42.38], [0.02, 2.07, 41.23], [1.92, 3.17, 37.97], [0.02, 2.07, 36.82], [0.02, 2.07, 34.38], [1.92, 3.21, 33.28], [3.82, 6.46, 53.95], [1.92, 5.36, 52.81], [1.92, 5.36, 50.36], [3.82, 6.45, 49.22], [1.92, 5.36, 45.96], [3.82, 6.45, 44.81], [3.82, 6.45, 42.38], [1.92, 5.36, 41.23], [3.82, 6.45, 37.97], [1.92, 5.36, 36.86], [1.92, 5.37, 34.45], [3.79, 6.44, 33.27], [0.02, 6.46, 53.95], [-1.88, 5.36, 52.81], [-1.87, 5.36, 50.36], [0.02, 6.45, 49.22], [-1.87, 5.36, 45.96], [0.02, 6.45, 44.81], [0.02, 6.45, 42.38], [-1.87, 5.36, 41.23], [0.02, 6.45, 37.97], [-1.88, 5.36, 36.82], [-1.88, 5.36, 34.38], [0.05, 6.44, 33.27]], "largest_force_eV_per_A": 0.014}, "notes_on_the_results": {"warnings": ["ZnS's bare levels, and so the dipole, are those of its partly filled plane, and may be far from a real surface's. So may the line-up, where the crystals hardly bond.", "The joined cell has rearranged, moving an atom of S in ZnS by 2.3 Å, and another search could end elsewhere.", "Alone, the slab of ZnS has rearranged, moving an atom of S by 2.3 Å, much as in the joined cell. Its bare levels are that slab's, and the work is measured against it."]}, "run_times": ["structure search with the learned potential PET-MAD and D3 (112 atoms): 250 s on 16 vCPUs (AMD EPYC).", "r²SCAN+rVV10 potentials and edges of a bulk crystal in our DFT code, 2 runs (8 atoms): 7 s each on 16 vCPUs (AMD EPYC, Intel Xeon).", "HSE06 band edges of a bulk crystal in our DFT code, 2 runs (8 atoms): 7 to 20 s each on 16 vCPUs (AMD EPYC, Intel Xeon).", "r²SCAN+rVV10 relaxation of a slab in our DFT code, 5 runs (48 to 112 atoms): 70 to 1,145 s each on 16 vCPUs (Intel Xeon).", "r²SCAN+rVV10 single point of a slab in our DFT code, 5 runs (48 to 112 atoms): 44 to 413 s each on 16 vCPUs (Intel Xeon)."]}